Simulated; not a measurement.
{"material": "Fm-3m Mg₂Sn(111) on P4/nmm SrHCl(001)", "family": "junctions of semiconductors and insulators", "design": {"substrate": "SrHCl", "film": "Mg2Sn", "fit": 1}, "method": "One abrupt interface between two stoichiometric slabs in vacuum, at 0 K, with the film strained to the substrate. Indices are on the axes of each space group's standard setting. Each crystal was relaxed beforehand in r²SCAN+rVV10 in VASP. The learned potential PET-MAD ranked its faces and endings, and with D3 chose the arrangement, and but for magnetic metals and some other magnets set the film's thinning and inner displacements and each slab's far face, which DFT holds as they are. r²SCAN+rVV10 in our DFT code (PAW, 480 eV, dipole correction) relaxed up to 6 Å on each side of the interface, and the same atoms of each slab alone, for up to three pairs of endings. The values are those of the pair with the highest work of separation less the cost of its two cuts, which is the potential's less what the bare slabs gain in DFT. Band edges are those of the unstrained bulk crystals in HSE06, plus any spin–orbit shift from r²SCAN in VASP, lined up by the atoms' potentials in each slab's middle, and followed to the interface along any field there.", "check_against_measurements": {"summary": "The valence offsets were compared with published measurements on 103 pairs, whatever face was measured, and the conduction offsets on 40, many of them derived from measured gaps. They were 0.91 and 0.93 eV off (root mean square). Half of the valence offsets were within 0.38 eV, but 19 missed by over 1 eV, and the worst by 3.9 eV. Sorted afterwards, those with a face that is said to be made neutral by a partly filled plane, or with a warning of a field, did no better than predicting no change, and those with a gap of over 6 eV were about 1.2 eV off. The work and the dipole are unchecked. About a fifth of the library was added after this comparison: most of its magnets, ordered alloys and semimetals, every crystal of over 24 atoms, and those with Pr, Nd or a noble gas.", "properties": {"valence offset": {"bar": "missed, with a mean error in a change of 0.92 eV, against a bar of 0.35 and 1.76 for predicting no change", "least_change_taken_as_resolved": "0.95 eV"}, "conduction offset": {"bar": "missed, with a mean error in a change of 0.70 eV, against a bar of 0.35 and 1.42 for predicting no change", "least_change_taken_as_resolved": "0.95 eV"}}}, "known_limit": "Our DFT code often warns that a k-mesh, which is shifted off Γ, lacks the crystal's symmetry. For 107 bulk crystals with that warning, the HSE06 gaps were within 0.1 eV of VASP's. Its effect on the slabs is untested.", "warnings": ["Nothing tests how far the two crystals would react in time, or whether this interface could be grown. Other faces, endings or oxygen contents can give very different values."], "caution": "Some of these results are doubtful; see the notes after them.", "substrate": {"formula": "SrHCl", "space_group": "P4/nmm", "lattice_lengths_A": [4.085, 4.085, 6.942], "face": "(001)", "cells_in_the_ending": 1, "outer_planes_before_relaxing": "Cl, Sr at 1.0 Å, H₂ at 2.4 Å", "on_the_relaxed_bare_face": "each element's outermost atom lies at a depth of 0.0 Å for Cl, 1.1 Å for Sr and 2.5 Å for H", "hse06_gap_eV": 5.04, "r2scan_rvv10_gap_without_spin_orbit_coupling_eV": 4.34, "spin_orbit_coupling_included": true, "bare_ionisation_energy_eV": 6.93, "bare_electron_affinity_eV": 1.88}, "film": {"formula": "Mg2Sn", "space_group": "Fm-3m", "lattice_lengths_A": [6.737, 6.737, 6.737], "face": "(111)", "cells_in_the_ending": 1, "outer_planes_before_relaxing": "Mg, Sn at 1.0 Å, Mg at 1.9 Å", "on_the_relaxed_bare_face": "each element's outermost atom lies at a depth of 0.0 Å for Mg and 0.6 Å for Sn", "note": "The lattice lengths are the unstrained crystal's, and the bare levels the strained film's.", "hse06_gap_eV": 0.04, "r2scan_rvv10_gap_without_spin_orbit_coupling_eV": 0.2, "spin_orbit_coupling_included": true, "bare_ionisation_energy_eV": 3.28, "bare_electron_affinity_eV": 3.24}, "fit": "5 cells of Mg₂Sn(111) on 6 of SrHCl(001), with [1-21] along [100], in 100.1 Å² and 198 atoms; the film is strained by +2.9% and −1.0% in the plane and −0.3% along its normal", "values": {"valence_offset_eV": 4.13, "conduction_offset_eV": -0.87, "work_of_separation_J_per_m2": 0.38, "shortest_distance_across_A": 2.56, "interface_dipole_eV": 0.48, "alignment": "straddling (type I), with the lower conduction edge in Mg₂Sn and the higher valence edge in Mg₂Sn"}, "standard_errors": {}, "definitions": {"valence_offset_eV": "The film's valence edge less the substrate's.", "conduction_offset_eV": "The film's conduction edge less the substrate's.", "work_of_separation_J_per_m2": "The energy to part the interface into two relaxed slabs, with the film still strained.", "shortest_distance_across_A": "The shortest distance between an atom of the substrate and one of the film.", "interface_dipole_eV": "How far joining raises the film's levels against the substrate's, from where a common vacuum level puts them."}, "search": ["the learned potential PET-MAD, with D3's dispersion, relaxed 32 placings, and has a work of separation of 0.37 J/m² for this one", "SrHCl ends, before relaxing and in one cell of its face, in Cl, Sr at 1.0 Å, H₂ at 2.4 Å", "Mg₂Sn ends, before relaxing and in one cell of its face, in Mg, Sn at 1.0 Å, Mg at 1.9 Å"], "other_endings": [], "bonding": "shortest distance across 2.56 Å (Mg–Cl, the film's atom first); contacts within 1.17 times their covalent radii and 0.7 Å of both atoms' shortest: Mg–Cl 3.0 per nm² at 2.56–2.63 Å", "structure": {"cell_A": [[-8.169, 0.0, 0.0], [-4.085, -12.254, 0.0], [0.0, 0.0, 56.0]], "symbols": "Cl Sr H H Sr Cl Cl Sr H H Sr Cl Cl Sr H H Sr Cl Cl Sr H H Sr Cl Cl Sr H H Sr Cl Cl Sr H H Sr Cl Cl Sr H H Sr Cl Cl Sr H H Sr Cl Cl Sr H H Sr Cl Cl Sr H H Sr Cl Cl Sr H H Sr Cl Cl Sr H H Sr Cl Cl Sr H H Sr Cl Cl Sr H H Sr Cl Cl Sr H H Sr Cl Cl Sr H H Sr Cl Cl Sr H H Sr Cl Cl Sr H H Sr Cl Mg Sn Mg Mg Sn Mg Mg Sn Mg Mg Sn Mg Mg Sn Mg Mg Sn Mg Mg Sn Mg Mg Sn Mg Mg Sn Mg Mg Sn Mg Mg Sn Mg Mg Sn Mg Mg Sn Mg Mg Sn Mg Mg Sn Mg Mg Sn Mg Mg Sn Mg Mg Sn Mg Mg Sn Mg Mg Sn Mg Mg Sn Mg Mg Sn Mg Mg Sn Mg Mg Sn Mg Mg Sn Mg Mg Sn Mg Mg Sn Mg Mg Sn Mg Mg Sn Mg Mg Sn Mg", "substrate_atoms": 108, "positions_from_the_learned_potential_A": [[-6.12, -8.16, 6.87], [-8.17, -6.12, 7.99], [-8.17, -8.17, 9.39], [-6.13, -6.12, 9.39], [-6.13, -8.17, 10.78], [-8.17, -6.13, 11.84], [-6.13, -8.17, 13.89], [-8.17, -6.13, 14.93], [-8.17, -8.17, 16.34], [-6.13, -6.13, 16.34], [-6.13, -8.17, 17.74], [-8.17, -6.13, 18.78], [-6.13, -8.17, 20.84], [-8.16, -6.13, 21.81], [-8.17, -8.2, 23.28], [-6.17, -6.13, 23.23], [-6.12, -8.16, 24.67], [-8.15, -6.14, 25.68], [-6.12, -4.08, 6.87], [-8.17, -2.04, 7.99], [-8.17, -4.08, 9.39], [-6.13, -2.04, 9.39], [-6.13, -4.08, 10.78], [-8.17, -2.04, 11.84], [-6.13, -4.08, 13.89], [-8.17, -2.04, 14.93], [-8.17, -4.08, 16.34], [-6.13, -2.04, 16.34], [-6.13, -4.08, 17.74], [-8.17, -2.04, 18.78], [-6.13, -4.08, 20.84], [-8.16, -2.03, 21.85], [-8.17, -4.07, 23.28], [-6.13, -2.02, 23.3], [-6.13, -4.1, 24.66], [-8.14, -1.96, 25.74], [-10.21, -8.16, 6.87], [-4.08, -6.12, 7.99], [-4.08, -8.17, 9.39], [-2.04, -6.12, 9.39], [-10.21, -8.17, 10.78], [-4.08, -6.13, 11.84], [-10.21, -8.17, 13.89], [-4.08, -6.13, 14.93], [-4.08, -8.17, 16.34], [-2.04, -6.13, 16.34], [-10.21, -8.17, 17.74], [-4.08, -6.13, 18.78], [-10.21, -8.17, 20.84], [-4.1, -6.13, 21.85], [-4.09, -8.19, 23.22], [-10.18, -6.13, 23.22], [-10.23, -8.14, 24.58], [-4.13, -6.13, 25.52], [-2.04, -4.08, 6.87], [-4.08, -2.04, 7.99], [-4.08, -4.08, 9.39], [-2.04, -2.04, 9.39], [-2.04, -4.08, 10.78], [-4.08, -2.04, 11.84], [-2.04, -4.08, 13.89], [-4.08, -2.04, 14.93], [-4.08, -4.08, 16.34], [-2.04, -2.04, 16.34], [-2.04, -4.08, 17.74], [-4.08, -2.04, 18.78], [-2.04, -4.08, 20.84], [-4.09, -2.04, 21.86], [-4.09, -4.08, 23.21], [-2.03, -2.04, 23.29], [-2.06, -4.12, 24.58], [-4.07, -2.27, 25.73], [-6.12, -12.25, 6.87], [-8.17, -10.21, 7.99], [-8.17, -12.25, 9.39], [-6.13, -10.21, 9.39], [-6.13, -12.25, 10.78], [-8.17, -10.21, 11.84], [-2.04, 0.0, 13.89], [-8.17, -10.21, 14.93], [-4.08, 0.0, 16.34], [-6.13, -10.21, 16.34], [-2.04, 0.0, 17.74], [-8.17, -10.21, 18.78], [-2.04, 0.0, 20.84], [-8.16, -10.23, 21.85], [-4.08, -0.03, 23.33], [-6.13, -10.24, 23.31], [-2.04, -0.03, 24.73], [-8.14, -10.32, 25.75], [-10.21, -12.25, 6.87], [-4.08, -10.21, 7.99], [-12.25, -12.25, 9.39], [-10.21, -10.21, 9.39], [-10.21, -12.25, 10.78], [-4.08, -10.21, 11.84], [-6.13, 0.0, 13.89], [-4.08, -10.21, 14.93], [0.0, 0.0, 16.34], [-10.21, -10.21, 16.34], [-6.13, 0.0, 17.74], [-4.08, -10.21, 18.78], [-6.13, 0.0, 20.84], [-4.09, -10.22, 21.85], [-4.08, -12.23, 23.34], [-10.2, -10.22, 23.3], [-10.2, -12.24, 24.72], [-4.06, -9.98, 25.75], [-6.51, -3.72, 49.13], [-7.86, -6.18, 48.5], [-9.21, -3.72, 47.42], [-7.87, -6.17, 45.53], [-9.22, -3.72, 44.53], [-6.48, -3.72, 43.56], [-9.23, -3.72, 41.62], [-6.49, -3.72, 40.65], [-7.84, -6.17, 39.68], [-6.51, -3.72, 37.74], [-7.85, -6.17, 36.77], [-9.2, -3.72, 35.8], [-7.87, -6.17, 33.86], [-9.22, -3.72, 32.89], [-6.47, -3.73, 31.87], [-9.22, -3.73, 29.98], [-6.49, -3.76, 28.94], [-7.87, -6.17, 28.23], [-2.43, -6.17, 49.13], [-3.77, -8.63, 48.5], [-5.13, -6.17, 47.42], [-3.79, -8.62, 45.53], [-5.13, -6.17, 44.53], [-2.4, -6.17, 43.56], [-5.15, -6.17, 41.62], [-2.41, -6.17, 40.65], [-3.76, -8.62, 39.68], [-2.42, -6.17, 37.74], [-3.77, -8.62, 36.77], [-5.12, -6.17, 35.8], [-3.78, -8.62, 33.86], [-5.13, -6.17, 32.89], [-2.4, -6.17, 31.85], [-5.14, -6.18, 29.98], [-2.44, -6.18, 28.91], [-3.79, -8.75, 28.23], [-10.6, -11.07, 49.13], [-7.86, -1.27, 48.5], [-5.13, -11.07, 47.42], [-7.87, -1.27, 45.53], [-5.13, -11.07, 44.53], [-10.57, -11.07, 43.56], [-5.15, -11.07, 41.62], [-10.58, -11.07, 40.65], [-7.84, -1.27, 39.68], [-10.59, -11.07, 37.74], [-7.85, -1.27, 36.77], [-5.12, -11.07, 35.8], [-7.87, -1.27, 33.86], [-5.13, -11.07, 32.89], [-10.56, -11.09, 31.89], [-5.14, -11.07, 30.01], [-10.58, -11.15, 28.98], [-7.87, -1.35, 28.25], [-6.51, -8.62, 49.13], [-7.86, -11.08, 48.5], [-9.21, -8.62, 47.42], [-7.87, -11.07, 45.53], [-9.22, -8.62, 44.53], [-6.48, -8.62, 43.56], [-9.23, -8.62, 41.62], [-6.49, -8.62, 40.65], [-7.84, -11.07, 39.68], [-6.51, -8.62, 37.74], [-7.85, -11.07, 36.77], [-9.2, -8.62, 35.8], [-7.87, -11.07, 33.86], [-9.22, -8.62, 32.89], [-6.47, -8.61, 31.87], [-9.23, -8.61, 29.98], [-6.5, -8.58, 28.94], [-7.87, -10.98, 28.25], [-2.43, -1.27, 49.13], [-3.77, -3.72, 48.5], [-5.13, -1.27, 47.42], [-3.79, -3.72, 45.53], [-5.13, -1.27, 44.53], [-2.4, -1.27, 43.56], [-5.15, -1.27, 41.62], [-2.41, -1.27, 40.65], [-3.76, -3.72, 39.68], [-2.42, -1.27, 37.74], [-3.77, -3.72, 36.77], [-5.12, -1.27, 35.8], [-3.78, -3.72, 33.86], [-5.13, -1.27, 32.89], [-2.39, -1.26, 31.88], [-5.14, -1.27, 30.01], [-2.41, -1.19, 28.97], [-3.78, -3.61, 28.28]], "relaxed_positions_A": [[-6.12, -8.16, 6.87], [-8.17, -6.12, 7.99], [-8.17, -8.17, 9.39], [-6.13, -6.12, 9.39], [-6.13, -8.17, 10.78], [-8.17, -6.13, 11.84], [-6.13, -8.17, 13.89], [-8.17, -6.13, 14.93], [-8.17, -8.17, 16.34], [-6.13, -6.13, 16.34], [-6.13, -8.17, 17.74], [-8.17, -6.13, 18.78], [-6.13, -8.17, 20.84], [-8.16, -6.13, 21.84], [-8.17, -8.18, 23.29], [-6.17, -6.13, 23.24], [-6.12, -8.17, 24.68], [-8.15, -6.13, 25.69], [-6.12, -4.08, 6.87], [-8.17, -2.04, 7.99], [-8.17, -4.08, 9.39], [-6.13, -2.04, 9.39], [-6.13, -4.08, 10.78], [-8.17, -2.04, 11.84], [-6.13, -4.08, 13.89], [-8.17, -2.04, 14.93], [-8.17, -4.08, 16.34], [-6.13, -2.04, 16.34], [-6.13, -4.08, 17.74], [-8.17, -2.04, 18.78], [-6.13, -4.08, 20.84], [-8.16, -2.04, 21.86], [-8.17, -4.07, 23.29], [-6.14, -2.03, 23.27], [-6.12, -4.08, 24.68], [-8.14, -1.97, 25.72], [-10.21, -8.16, 6.87], [-4.08, -6.12, 7.99], [-4.08, -8.17, 9.39], [-2.04, -6.12, 9.39], [-10.21, -8.17, 10.78], [-4.08, -6.13, 11.84], [-10.21, -8.17, 13.89], [-4.08, -6.13, 14.93], [-4.08, -8.17, 16.34], [-2.04, -6.13, 16.34], [-10.21, -8.17, 17.74], [-4.08, -6.13, 18.78], [-10.21, -8.17, 20.84], [-4.1, -6.13, 21.88], [-4.09, -8.18, 23.23], [-10.18, -6.12, 23.25], [-10.23, -8.15, 24.63], [-4.13, -6.12, 25.53], [-2.04, -4.08, 6.87], [-4.08, -2.04, 7.99], [-4.08, -4.08, 9.39], [-2.04, -2.04, 9.39], [-2.04, -4.08, 10.78], [-4.08, -2.04, 11.84], [-2.04, -4.08, 13.89], [-4.08, -2.04, 14.93], [-4.08, -4.08, 16.34], [-2.04, -2.04, 16.34], [-2.04, -4.08, 17.74], [-4.08, -2.04, 18.78], [-2.04, -4.08, 20.84], [-4.09, -2.04, 21.88], [-4.09, -4.08, 23.22], [-2.02, -2.04, 23.27], [-2.06, -4.1, 24.62], [-4.1, -2.14, 25.65], [-6.12, -12.25, 6.87], [-8.17, -10.21, 7.99], [-8.17, -12.25, 9.39], [-6.13, -10.21, 9.39], [-6.13, -12.25, 10.78], [-8.17, -10.21, 11.84], [-2.04, 0.0, 13.89], [-8.17, -10.21, 14.93], [-4.08, 0.0, 16.34], [-6.13, -10.21, 16.34], [-2.04, 0.0, 17.74], [-8.17, -10.21, 18.78], [-2.04, 0.0, 20.84], [-8.16, -10.22, 21.86], [-4.08, -0.0, 23.28], [-6.14, -10.22, 23.28], [-2.04, -0.02, 24.69], [-8.14, -10.3, 25.73], [-10.21, -12.25, 6.87], [-4.08, -10.21, 7.99], [-12.25, -12.25, 9.39], [-10.21, -10.21, 9.39], [-10.21, -12.25, 10.78], [-4.08, -10.21, 11.84], [-6.13, 0.0, 13.89], [-4.08, -10.21, 14.93], [0.0, 0.0, 16.34], [-10.21, -10.21, 16.34], [-6.13, 0.0, 17.74], [-4.08, -10.21, 18.78], [-6.13, 0.0, 20.84], [-4.09, -10.21, 21.87], [-4.08, -12.24, 23.29], [-10.19, -10.21, 23.28], [-10.2, -12.24, 24.69], [-4.09, -10.09, 25.69], [-6.51, -3.73, 49.14], [-7.85, -6.18, 48.52], [-9.21, -3.73, 47.43], [-7.87, -6.18, 45.55], [-9.21, -3.73, 44.55], [-6.48, -3.73, 43.58], [-9.23, -3.73, 41.63], [-6.49, -3.73, 40.67], [-7.84, -6.18, 39.7], [-6.5, -3.73, 37.75], [-7.85, -6.18, 36.79], [-9.2, -3.73, 35.82], [-7.86, -6.18, 33.87], [-9.21, -3.73, 32.91], [-6.46, -3.74, 31.91], [-9.2, -3.73, 30.01], [-6.48, -3.76, 28.93], [-7.86, -6.18, 28.24], [-2.42, -6.18, 49.14], [-3.77, -8.63, 48.52], [-5.12, -6.18, 47.43], [-3.78, -8.63, 45.55], [-5.13, -6.18, 44.55], [-2.39, -6.18, 43.58], [-5.14, -6.18, 41.63], [-2.4, -6.18, 40.67], [-3.75, -8.63, 39.7], [-2.42, -6.18, 37.75], [-3.76, -8.63, 36.79], [-5.11, -6.18, 35.82], [-3.78, -8.63, 33.87], [-5.13, -6.18, 32.91], [-2.39, -6.18, 31.9], [-5.15, -6.19, 30.02], [-2.43, -6.19, 28.94], [-3.77, -8.72, 28.31], [-10.59, -11.08, 49.14], [-7.85, -1.28, 48.52], [-5.12, -11.08, 47.43], [-7.87, -1.28, 45.55], [-5.13, -11.08, 44.55], [-10.56, -11.08, 43.58], [-5.14, -11.08, 41.63], [-10.57, -11.08, 40.67], [-7.84, -1.28, 39.7], [-10.59, -11.08, 37.75], [-7.85, -1.28, 36.79], [-5.11, -11.08, 35.82], [-7.86, -1.28, 33.87], [-5.13, -11.08, 32.91], [-10.55, -11.1, 31.92], [-5.14, -11.09, 30.02], [-10.58, -11.15, 28.96], [-7.86, -1.35, 28.25], [-6.51, -8.63, 49.14], [-7.85, -11.08, 48.52], [-9.21, -8.63, 47.43], [-7.87, -11.08, 45.55], [-9.21, -8.63, 44.55], [-6.48, -8.63, 43.58], [-9.23, -8.63, 41.63], [-6.49, -8.63, 40.67], [-7.84, -11.08, 39.7], [-6.5, -8.63, 37.75], [-7.85, -11.08, 36.79], [-9.2, -8.63, 35.82], [-7.86, -11.08, 33.87], [-9.21, -8.63, 32.91], [-6.46, -8.62, 31.91], [-9.21, -8.63, 30.01], [-6.49, -8.6, 28.94], [-7.87, -11.01, 28.25], [-2.42, -1.28, 49.14], [-3.77, -3.73, 48.52], [-5.12, -1.28, 47.43], [-3.78, -3.73, 45.55], [-5.13, -1.28, 44.55], [-2.39, -1.28, 43.58], [-5.14, -1.28, 41.63], [-2.4, -1.28, 40.67], [-3.75, -3.73, 39.7], [-2.42, -1.28, 37.75], [-3.76, -3.73, 36.79], [-5.11, -1.28, 35.82], [-3.78, -3.73, 33.87], [-5.13, -1.28, 32.91], [-2.39, -1.26, 31.91], [-5.14, -1.27, 30.02], [-2.42, -1.22, 28.96], [-3.76, -3.67, 28.36]], "largest_force_eV_per_A": 0.008}, "notes_on_the_results": {"warnings": ["r²SCAN all but closes Mg₂Sn's gap, so its edges are less sure."]}, "run_times": ["structure search with the learned potential PET-MAD and D3 (198 atoms): 296 s on 16 vCPUs (AMD EPYC).", "r²SCAN+rVV10 potentials and edges of a bulk crystal in our DFT code, 2 runs (3 to 6 atoms): 4 to 6 s each on 16 vCPUs (AMD EPYC).", "HSE06 band edges of a bulk crystal in our DFT code, 2 runs (3 to 6 atoms): 6 to 14 s each on 16 vCPUs (AMD EPYC, Intel Xeon).", "r²SCAN+rVV10 relaxation of a slab in our DFT code, 3 runs (90 to 198 atoms): 42 to 940 s each on 16 vCPUs (AMD EPYC, Intel Xeon).", "r²SCAN+rVV10 single point of a slab in our DFT code, 3 runs (90 to 198 atoms): 49 to 640 s each on 16 vCPUs (AMD EPYC, Intel Xeon)."]}